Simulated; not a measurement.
{"title": "Diffusion of Zn through Ti₃SiC₂, as an interstitial", "series": ["Guests in Ti₃SiC₂, between the sites", "Zn in conducting carbides, between the sites"], "method": "Plane-wave PAW DFT in our DFT code, in a neutral periodic cell of the ideal crystal, of fixed size, at 0 K, with no zero-point energy or spin–orbit coupling. The learned potential PET-OMat-S 1.0 proposed starting structures, and gives none of the values. r²SCAN relaxed them with quicker settings: a 2×2×2 k-mesh, a smearing of 0.2 eV, coarser grids, larger cores for a host's late metals, and plane waves that fade out around 390 eV. r²SCAN's energies are single points at those structures, on a 6×6×4 mesh (interpolated from a coarser one) with that cutoff at 390 eV and a search for lower electronic and magnetic states, and are extrapolated from a smearing of 0.1 eV to none. PBEsol, RPBE and optB86b-vdW gave single points on the coarse mesh, with spin only where r²SCAN has moments and with those structures stretched to each one's own lattice, and take r²SCAN's correction for the mesh.", "search": "The potential found 20 forms and tried 97 paths between them. r²SCAN then made 17 relaxations, screened the saddles that could matter by single points, and made 11 climbing-image elastic bands, from bent starts. No saddle's vibrations were calculated. The search lets the guest push out a host atom that stays near, but adds no other defect to the ideal crystal. This is diffusion through the perfect lattice, while in a real film grain boundaries are often much faster.", "definitions": "The migration barrier is the highest saddle of the lowest path found on which the guest can travel without end, over the defect's lowest form. The highest saddle over the guest's own element is the solution energy plus the barrier. The guest comes from hexagonal close-packed Zn. The host's formation energy takes its carbon from diamond. A relaxation volume is by how much the defect would swell the crystal at a fixed shape (which the bulk modulus also assumes), and directions are on the conventional cell's three axes.", "known_errors": "Interstitials' barriers in compounds haven't been checked against measurements. In tests, a final mesh 1.6 times as dense moved 9 barriers by 0.01 eV on average (0.4% of their size, and 0.03 eV at most), and 21 vacancies' formation energies by 0.03 eV on average (1.4% of their size, and 0.13 eV at most). Cells of twice the size moved 14 barriers by 0.09 eV on average (3.0% of their size, and 0.39 eV at most), and 12 vacancies' formation energies by 0.07 eV on average (2.3% of their size, and 0.29 eV at most). VASP in our DFT code's place moved 7 barriers by 0.01 eV on average (0.3% of their size, and 0.02 eV at most), and 4 vacancies' formation energies by 0.01 eV on average (0.3% of their size, and 0.02 eV at most). The search can miss a lower path or form. Of 53 routes that a test searched again, twice as hard and with other potentials, 4 ended with a saddle or a resting form over 0.1 eV lower, and 2 with one that much higher, by up to 23% of the barrier. ", "host": {"name": "Ti₃SiC₂", "structure": "layered MAX phase", "space_group": "P6_3/mmc (194)", "r²SCAN lattice constants, Å": [3.067, 3.067, 17.681], "r²SCAN bulk modulus, GPa": 193, "supercell": "192 sites, at least 12.27 Å from their images", "formation energy, eV per atom": {"r²SCAN": -0.97, "PBEsol": -0.93, "RPBE": -0.86, "optB86b-vdW": -0.93}, "r²SCAN mean Bader charges, e": {"Ti": 1.62, "Si": -1.04, "C": -1.92}}, "values": {"migration barrier, eV": {"r²SCAN": 0.21, "PBEsol": 0.19, "RPBE": 0.16, "optB86b-vdW": 0.16}, "solution energy, eV": {"r²SCAN": 1.19, "PBEsol": 1.28, "RPBE": 1.35, "optB86b-vdW": 1.41}, "highest saddle over the guest's own element, eV": {"r²SCAN": 1.4, "PBEsol": 1.47, "RPBE": 1.51, "optB86b-vdW": 1.57}, "directions": "That barrier is for travel within the (0 0 1) plane or any equivalent.", "migration barrier in all three dimensions (an upper bound), eV": {"r²SCAN": 7.52, "PBEsol": 7.32, "RPBE": 7.05, "optB86b-vdW": 7.08}, "agreement": "r²SCAN, PBEsol, RPBE and optB86b-vdW put the migration barrier from 0.16 to 0.21 eV, a spread of 24% of r²SCAN's value."}, "rates": {"about": "Each is log₁₀ of a rate in s⁻¹, as ν exp(−E/kT) with that functional's energy. ν is 1.1 THz, the frequency in a sine-shaped well of the limiting hop's r²SCAN height, length and mass. That leaves out the entropy and the number of equivalent hops, which can add two or more decades, and an error of 0.1 eV is 0.75 decades at 400 °C. Where the barrier is under a few kT, this law doesn't hold.", "one interstitial's passages over the highest saddle": {"100 °C": {"r²SCAN": 9.2, "PBEsol": 9.5, "RPBE": 9.9, "optB86b-vdW": 9.9}, "400 °C": {"r²SCAN": 10.5, "PBEsol": 10.7, "RPBE": 10.9, "optB86b-vdW": 10.9}, "800 °C": {"r²SCAN": 11.1, "PBEsol": 11.2, "RPBE": 11.3, "optB86b-vdW": 11.3}}}, "the lowest form, in r²SCAN": {"form": "The guest lies off the sites, 1.76 Å from the nearest. Empty or shared sites: Si (1.8 Å from the guest), Si (1.8 Å from the guest), Si (1.8 Å from the guest). An atom of Si lies off the sites, 2.31 Å from the guest. An atom of Si lies off the sites, 2.31 Å from the guest. An atom of Si lies off the sites, 2.3 Å from the guest.", "guest's nearest atoms' distances, Å": {"Si": [2.3, 2.31, 2.31], "Ti": [2.71, 2.71, 2.72, 2.72, 2.72, 2.72]}, "guest's Bader charge, e": -0.67, "guest's Bader volume, Å³": 15.1, "guest's moment, μB": 0.0, "relaxation volume, Å³": 11.6, "atoms around the guest (x y z from it, Å)": "Si 1.67 1.59 0.00; Si -2.23 0.60 0.00; Si 0.61 -2.23 0.00; Ti -1.53 -0.89 2.05; Ti -1.53 -0.89 -2.05; Ti 0.02 1.79 -2.05; Ti 0.02 1.79 2.05; Ti 1.56 -0.88 -2.05; Ti 1.56 -0.88 2.05; C 0.02 0.00 3.16; C 0.02 0.00 -3.16"}, "the highest saddle, in r²SCAN": {"on a hop in which": "the guest moves 3.07 Å", "guest's nearest atoms' distances, Å": {"Si": [2.23, 2.58, 2.61], "Ti": [2.49, 2.49]}, "guest's Bader charge, e": -0.67, "guest's Bader volume, Å³": 16.3, "guest's moment, μB": 0.0, "relaxation volume, Å³": 10.9, "atoms around the guest (x y z from it, Å)": "Si -1.95 1.08 0.00; Ti 1.07 -0.67 -2.14; Ti 1.07 -0.67 2.14; Si 2.57 0.20 0.00; Si 1.06 -2.38 0.00; Ti -0.53 2.03 -2.01; Ti -0.53 2.03 2.01; Ti -2.07 -0.63 -2.01; Ti -2.07 -0.63 2.01; Si 1.12 2.98 0.00; Si -2.05 -2.53 0.00"}, "path": {"about": "Energies here are r²SCAN's with the quicker settings, over form A, which is the lowest with the final ones. These hops can be repeated without end, and each round advances the guest by 2.66 Å along [2 1 0] on average.", "forms": {"A": {"energy, eV": 0.0, "form": "The guest lies off the sites, 1.76 Å from the nearest. Empty or shared sites: Si (1.8 Å from the guest), Si (1.8 Å from the guest), Si (1.8 Å from the guest). An atom of Si lies off the sites, 2.31 Å from the guest. An atom of Si lies off the sites, 2.31 Å from the guest. An atom of Si lies off the sites, 2.3 Å from the guest."}}, "hops": [{"from": "A", "to": "A", "in which": "the guest moves 3.07 Å", "top, eV": 0.17}]}, "run_times": ["r²SCAN relaxation of the perfect supercell, in our DFT code (192 atoms): 189 s on 16 vCPUs (AMD EPYC).", "r²SCAN single points at the full cutoff, on the fine mesh with a search for lower electronic states, and on the coarse mesh, in our DFT code (192 atoms): 1,131 s on 32 vCPUs (AMD EPYC).", "single points in PBEsol, RPBE, optB86b-vdW, in our DFT code (192 atoms): 349 s on 8 vCPUs (AMD EPYC).", "relaxations of a reference crystal or molecule in each functional, in our DFT code, 10 runs (2 to 12 atoms): 4 to 38 s each on 8 vCPUs (AMD EPYC).", "a search for forms and paths with the learned potential PET-OMat-S 1.0, which only proposes structures (193 atoms): 1,607 s on 8 vCPUs (Intel Xeon).", "a stretch of the search for the lowest path, which is many r²SCAN relaxations and elastic bands, in our DFT code (193 atoms): 736 s on one H100.", "r²SCAN single points at the full cutoff, on the fine mesh with a search for lower electronic states, and on the coarse mesh, in our DFT code, 3 runs (193 atoms): 54 to 65 s each on one H100.", "single points in PBEsol, RPBE, optB86b-vdW, in our DFT code (193 atoms): 31 s on one H100."]}